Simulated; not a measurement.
{"formula": "ZrTa6C3S6", "space_group": "C2/m", "property": "plasma frequency and Fermi velocity", "method": {"name": "r²SCAN", "program": "The DFT code and BoltzTraP2 26.3.1", "known_error": "In our tests on 28 metals, its plasma frequencies missed the measured ones by 13% in the median and were mostly too high, most of all in the magnets Fe and FeSn, at 1.7 and 2.6 times the measured."}, "notes": ["BoltzTraP2 interpolated the bands from 5025 irreducible k-points. The sums over the Fermi surface are at 300 K, without spin–orbit coupling. The plasma frequency is Drude's, unscreened. All electrons are taken to have one mean free path λ, which isn't calculated. Correlations that make electrons heavier are left out."], "values": {"plasma_frequency_eV": 2.96, "rms_fermi_velocity_1e5_m_per_s": 3.99, "resistivity_times_mean_free_path_1e-16_ohm_m2": 24.2, "lowest_plasma_frequency_eV": 2.05, "highest_plasma_frequency_eV": 3.36, "resistivity_times_mean_free_path_along_best_axis_1e-16_ohm_m2": 19.1, "resistivity_times_mean_free_path_along_worst_axis_1e-16_ohm_m2": 44.3}, "structure": {"cell": {"a": 5.762, "b": 9.982, "c": 9.101, "beta": 102.26}, "sites": [["Zr", "2a", 0, 0, 0], ["Ta", "4i", 0.1236, 0, 0.3762], ["Ta", "8j", 0.1254, 0.334, 0.3749], ["C", "2d", 0, 0.5, 0.5], ["C", "4h", 0, 0.1684, 0.5], ["S", "4i", 0.2753, 0, 0.8143], ["S", "8j", 0.2301, 0.1682, 0.187]], "relaxed_in": "r²SCAN", "starting_structure": "a guess, made by putting other elements into another crystal's structure, and relaxing or resizing it with learned potentials"}, "ground_state": {"method": "r²SCAN", "program": "dft", "energy_above_hull_meV_per_atom": 29, "magnetic_order": "none"}, "notes_on_the_results": {"notes": ["The plasma frequency is 3.36 eV along b, 3.29 at 3° from a and 2.05 at 3° from the normal to the ab plane, with a root mean square of 2.96. On their own k-mesh, these sums have 0.34 states per eV and atom at the Fermi level.", "The resistivity times λ is 19.1 × 10⁻¹⁶ Ω m² along b, 20.4 at 3° from a and 44.3 at 3° from the normal to the ab plane, with a harmonic mean of 24.2."]}, "run_times": {"this_property": ["r²SCAN single point with band energies, 13 runs (16 atoms, 196 k-points): from 15 s (bands at 93 k-points) to 56 s (bands at 1,257 k-points) on 16 vCPUs, summing to 7.6 min.", "BoltzTraP2, band interpolation and Boltzmann transport, 4 runs (16 atoms, 7 bands): from 4 s (93 irreducible k-points) to 19 s (1,738 irreducible k-points) on 4 vCPUs (AMD EPYC), summing to 35 s.", "BoltzTraP2, band interpolation and Boltzmann transport (16 atoms, 7 bands, 5,025 irreducible k-points): 57 s on 32 vCPUs (AMD EPYC).", "Together these used 2.6 vCPU-hours."]}}